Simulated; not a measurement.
{"series": "Single impacts of Ar on bare monoclinic HfO₂(-111), at 30° from the normal, aimed at point 2 of an evenly scattered sequence", "what_changes": "the impact's energy", "about": "These values are gathered from the members' own records, and the series may have further members that aren't given here. A pair of members is compared in the methods that have both. The methods disagree on it if two put it in opposite orders, each by more than any stated margin, and it's otherwise too close to tell if one is within that margin. Signs are counted likewise. A percentage is null where the mean size is within the margin. Agreement between methods doesn't show that they're right.", "quantities": [{"quantity": "the share of its energy that the projectile takes away, in %", "methods_and_checks": ["Each value is from one trajectory of a neutral atom into a slab at rest, by Born–Oppenheimer dynamics in VASP in the functional that is named. It hasn't been checked against measurements. The periodic cells are small, which can change what leaves and the damage. Such cells were tested against much larger ones with Ar, on a learned potential. Where either cell lost an atom off its top, both lost as many in about 70%. The counts of broken bonds differed by 28% of their mean. Bonds are judged by distance."], "members": [{"member": "25 eV", "note": "In r²SCAN: The Ar is reflected, and keeps 13.33 eV (53.3% of its energy). Nothing else leaves within 251 fs. No bond is left broken or new.", "r²SCAN": 53.3}, {"member": "50 eV", "note": "In r²SCAN: The Ar is reflected, and keeps 26.91 eV (53.8% of its energy). Nothing else leaves within 390 fs. No bond is left broken or new.", "r²SCAN": 53.8}]}, {"quantity": "the projectile's greatest depth beneath the host's highest atom, in Å", "methods_and_checks": ["Each value is from one trajectory of a neutral atom into a slab at rest, by Born–Oppenheimer dynamics in VASP in the functional that is named. It hasn't been checked against measurements."], "members": [{"member": "25 eV", "r²SCAN": -0.08}, {"member": "50 eV", "r²SCAN": 0.11}]}, {"quantity": "the greatest kinetic energy of any of the slab's atoms, in eV", "methods_and_checks": ["Each value is from one trajectory of a neutral atom into a slab at rest, by Born–Oppenheimer dynamics in VASP in the functional that is named. It hasn't been checked against measurements."], "members": [{"member": "25 eV", "r²SCAN": 7.94}, {"member": "50 eV", "r²SCAN": 17.78}]}, {"quantity": "the potential energy at the step with the greatest force on the projectile, in eV", "methods_and_checks": ["Single points in VASP on structures from one r²SCAN trajectory for each member, counted from the slab at rest and the projectile far away. All the methods share those structures, and what an impact leaves is partly chance, so their agreement doesn't make a jump between members a trend. No such energy has been checked against a measurement."], "members": [{"member": "25 eV", "r²SCAN": 17.48, "r²SCAN+rVV10": 17.27, "PBEsol": 16.78, "RPBE": 18.28}, {"member": "50 eV", "r²SCAN": 35.11, "r²SCAN+rVV10": 34.91, "PBEsol": 34.06, "RPBE": 35.9}], "agreement": {"margin": 0.2, "all methods": {"on_each_member's_sign": {"agree": 2, "disagree": 0}, "on_each_pair's_order": {"agree": 1, "disagree": 0}}, "r²SCAN+rVV10 against r²SCAN": {"on_each_member's_sign": {"agree": 2, "disagree": 0}, "on_each_pair's_order": {"agree": 1, "disagree": 0}, "mean_difference": -0.205, "mean_absolute_difference_as_percent_of_the_mean_size": 0.8, "mean_absolute_difference_in_changes_between_members_as_percent_of_their_mean_size": 0.1}, "PBEsol against r²SCAN": {"on_each_member's_sign": {"agree": 2, "disagree": 0}, "on_each_pair's_order": {"agree": 1, "disagree": 0}, "mean_difference": -0.875, "mean_absolute_difference_as_percent_of_the_mean_size": 3.3, "mean_absolute_difference_in_changes_between_members_as_percent_of_their_mean_size": 2.0}, "RPBE against r²SCAN": {"on_each_member's_sign": {"agree": 2, "disagree": 0}, "on_each_pair's_order": {"agree": 1, "disagree": 0}, "mean_difference": 0.795, "mean_absolute_difference_as_percent_of_the_mean_size": 3.0, "mean_absolute_difference_in_changes_between_members_as_percent_of_their_mean_size": 0.1}}}]}